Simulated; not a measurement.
{"formula": "Mg6CrN5", "space_group": "P6_3/mcm", "property": "a calculation that gave no result", "of": {"calculation": "magnetocrystalline anisotropy", "settings": {"functional": "r2SCAN", "self-consistent": false}}, "method": {"name": "magnetocrystalline anisotropy, for the crystal as relaxed in r²SCAN", "program": "dft"}, "notes": ["The remaining notes are on the crystal's structure and ground state.", "r²SCAN can choose the wrong magnetic order, or give one to a crystal that really has none."], "caution": "The crystal's structure or ground state is in some doubt; see the notes after the results.", "structure": {"cell": {"a": 5.609, "c": 10.882}, "sites": [["Mg", "12k", 0.4082, 0, 0.1155], ["Cr", "2a", 0, 0, 0.25], ["N", "4d", "1/3", "2/3", 0], ["N", "6g", 0.6886, 0, 0.25]], "relaxed_in": "r²SCAN", "starting_structure": "a guess, made by putting other elements into a known structure and scaling its cell"}, "ground_state": {"method": "r²SCAN", "program": "dft", "energy_above_hull_meV_per_atom": 127, "magnetic_order": "antiferromagnetic"}, "notes_on_the_results": {"notes": ["The anisotropy is not settled, since the spins' response to spin–orbit coupling could not be solved in second variation. Self-consistent runs, which don't need that response, weren't made.", "The remaining notes are on the crystal's structure and ground state.", "A distortion to a lower symmetry shifts atoms by up to 0.07 Å, which is averaged out in the structure that is given.", "Without a U, the gap in r²SCAN of a compound with moments on an open d shell can be several times too narrow."]}, "run_times": {"this_calculation": ["r²SCAN single point with force-theorem magnetic anisotropy, stopped by an error (24 atoms, 32 k-points, spin-polarised): 43 s on 16 vCPUs (AMD EPYC).", "r²SCAN single point (24 atoms, 32 k-points, spin-polarised): 50 s on 4 vCPUs (AMD EPYC).", "pymatgen, Ewald sums of magnetic dipoles: 1 s on 4 vCPUs (AMD EPYC).", "Together these used 15 vCPU-minutes."]}}